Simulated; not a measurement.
{"material": "Im-3m Mo(110) on P6₃mc KSnAs(10-10)", "family": "metals on semiconductors and insulators", "design": {"substrate": "KSnAs", "film": "Mo", "fit": 1}, "method": "One abrupt interface between two stoichiometric slabs in vacuum, at 0 K, with the film strained to the substrate. Indices are on the axes of each space group's standard setting. Each crystal was relaxed beforehand in r²SCAN+rVV10 in VASP. The learned potential PET-MAD ranked its faces and endings, and with D3 chose the arrangement, and but for magnetic metals and some other magnets set the film's thinning and inner displacements and each slab's far face, which DFT holds as they are. r²SCAN+rVV10 in our DFT code (PAW, 480 eV, dipole correction) relaxed up to 6 Å on each side of the interface, and the same atoms of each slab alone, for up to three pairs of endings. The values are those of the pair with the highest work of separation less the cost of its two cuts, which is the potential's less what the bare slabs gain in DFT. Band edges are those of the unstrained bulk crystals in HSE06, plus any spin–orbit shift from r²SCAN in VASP, lined up by the atoms' potentials in each slab's middle, and followed to the interface along any field there.", "check_against_measurements": {"summary": "The barriers were compared with published measurements on 249 pairs, whatever face was measured and with a pair's two barriers related by its measured gap, and were 0.45 eV off for electrons and 0.53 for holes (root mean square), with the largest misses on wide gaps. Their differences between two substrates under one metal beat predicting none, though for electrons only narrowly without the gaps of over 5 eV, but those between two metals on one substrate didn't: they were 0.44 eV off against 0.38, though 70% of those measured at 0.2 eV or more had the right sign. The works were compared with those of 62 pairs, mostly from liquid drops on ceramics or glass and then raised by 28% (the median by which the solid metals' calculated surface energies exceed their liquids' measured surface tensions), and were 0.76 J/m² too high on average, most of all on nitrides, SiC and diamond, and their differences were worse than predicting none (1.04 against 0.54 J/m²). The dipole is unchecked. Where two metals' barriers were calculated to differ by 0.65 eV or more, the measured difference was typically a third of that, so a ranking of metals is the calculation's, and may not hold in real contacts. The 25 electron barriers that were calculated at 0.6 eV or less, with 1.5 eV or more for holes, were 0.5 eV too low on average. About a fifth of the library was added after this comparison: most of its magnets, ordered alloys and semimetals, every crystal of over 24 atoms, and those with Pr, Nd or a noble gas. Eleven electron barriers with those metals, seven of them Cr's, were then 0.77 eV off, or 0.43 without Cr on BN, which was 2.2 eV too low. Three more were stopped unfinished.", "properties": {"electron barrier": {"bar": "missed, with an error in a change of substrate of 0.63 eV, against a bar of 0.40 and 1.31 for predicting no change", "least_change_taken_as_resolved": "0.65 eV"}, "hole barrier": {"bar": "missed, with an error in a change of substrate of 0.80 eV, against a bar of 0.40 and 1.71 for predicting no change", "least_change_taken_as_resolved": "0.8 eV"}}, "failed": {"a barrier's change between two metals on one substrate": "an error of 0.44 eV, against a bar of 0.40 and 0.38 for predicting no change", "work of separation": "an error in a change of 1.04 J/m², against a bar of 0.45 and 0.54 for predicting no change"}}, "warnings": ["Nothing tests how far the two crystals would react in time, or whether this interface could be grown. Other faces, endings or oxygen contents can give very different values."], "caution": "Some of these results are doubtful; see the notes after them.", "substrate": {"formula": "KSnAs", "space_group": "P6_3mc", "lattice_lengths_A": [4.12, 4.12, 12.69], "face": "(10-10)", "cells_in_the_ending": 1, "outer_planes_before_relaxing": "Sn, KAs at 1.2 Å, KAs at 2.4 Å (the cut goes through a plane of Sn₂, and leaves it partly filled, with Sn)", "on_the_relaxed_bare_face": "each element's outermost atom lies at a depth of 0.0 Å for Sn, 0.1 Å for K and 0.4 Å for As", "hse06_gap_eV": 0.86, "r2scan_rvv10_gap_without_spin_orbit_coupling_eV": 0.72, "spin_orbit_coupling_included": true, "bare_ionisation_energy_eV": 3.08, "bare_electron_affinity_eV": 2.22}, "film": {"formula": "Mo", "space_group": "Im-3m", "lattice_lengths_A": [3.149, 3.149, 3.149], "face": "(110)", "cells_in_the_ending": 1, "outer_planes_before_relaxing": "Mo, Mo at 2.2 Å", "note": "The lattice lengths are the unstrained crystal's, and the bare levels the strained film's.", "bare_work_function_eV": 4.69}, "fit": "15 cells of Mo(110) on 2 of KSnAs(10-10), with [1-1-5] along [1-210], in 104.6 Å² and 174 atoms; the film is strained by +1.8% and −2.3% in the plane and +0.1% along its normal", "values": {"electron_barrier_eV": 0.71, "hole_barrier_eV": 0.15, "work_of_separation_J_per_m2": 2.12, "shortest_distance_across_A": 2.48, "interface_dipole_eV": 1.75}, "standard_errors": {}, "definitions": {"electron_barrier_eV": "The substrate's conduction edge less the Fermi level.", "hole_barrier_eV": "The Fermi level less the substrate's valence edge.", "work_of_separation_J_per_m2": "The energy to part the interface into two relaxed slabs, with the film still strained.", "shortest_distance_across_A": "The shortest distance between an atom of the substrate and one of the film.", "interface_dipole_eV": "How far joining raises the film's levels against the substrate's, from where a common vacuum level puts them."}, "search": ["the learned potential PET-MAD, with D3's dispersion, relaxed 32 placings, and has a work of separation of 2.12 J/m² for this one", "KSnAs ends, before relaxing and in one cell of its face, in Sn, KAs at 1.2 Å, KAs at 2.4 Å (the cut goes through a plane of Sn₂, and leaves it partly filled, with Sn)"], "other_endings": [], "bonding": "shortest distance across 2.48 Å (Mo–As, the film's atom first); contacts within 1.17 times their covalent radii and 0.7 Å of both atoms' shortest: Mo–As 15.3 per nm² at 2.48–3.06 Å, Mo–Sn 5.7 per nm² at 2.73–3.17 Å, Mo–K 1.9 per nm² at 3.15–3.51 Å", "structure": {"cell_A": [[-8.239, 0.0, 0.0], [-4.12, -12.69, 0.0], [0.0, 0.0, 50.4]], "symbols": "Sn K As K As Sn Sn K As K As Sn Sn K As K As Sn Sn K As K As Sn Sn K As K As Sn Sn K As K As Sn Sn K As K As Sn Sn K As K As Sn Sn K As K As Sn Sn K As K As Sn Sn K As K As Sn Sn K As K As Sn Sn K As K As Sn Sn K As K As Sn Mo Mo Mo Mo Mo Mo Mo Mo Mo Mo Mo Mo Mo Mo Mo Mo Mo Mo Mo Mo Mo Mo Mo Mo Mo Mo Mo Mo Mo Mo Mo Mo Mo Mo Mo Mo Mo Mo Mo Mo Mo Mo Mo Mo Mo Mo Mo Mo Mo Mo Mo Mo Mo Mo Mo Mo Mo Mo Mo Mo Mo Mo Mo Mo Mo Mo Mo Mo Mo Mo Mo Mo Mo Mo Mo Mo Mo Mo Mo Mo Mo Mo Mo Mo Mo Mo Mo Mo Mo Mo", "substrate_atoms": 84, "positions_from_the_learned_potential_A": [[-6.21, -2.43, 6.99], [-4.13, -12.08, 7.03], [-4.15, -4.08, 7.34], [-6.2, -6.6, 8.17], [-6.19, -10.1, 8.41], [-8.23, -2.71, 9.73], [-8.25, -9.05, 9.74], [-6.18, -12.53, 10.71], [-6.17, -4.07, 10.91], [-8.24, -6.34, 12.09], [-8.24, -10.42, 12.09], [-6.18, -2.76, 13.28], [-6.18, -9.1, 13.28], [-4.12, -12.68, 14.47], [-4.12, -4.08, 14.47], [-6.18, -6.34, 15.66], [-6.18, -10.42, 15.66], [-8.24, -2.76, 16.85], [-8.24, -9.1, 16.85], [-6.18, -12.68, 18.04], [-6.18, -4.08, 18.04], [-8.24, -6.34, 19.23], [-8.24, -10.42, 19.23], [-6.18, -2.76, 20.42], [-6.18, -9.1, 20.42], [-4.12, -12.68, 21.61], [-4.12, -4.08, 21.61], [-6.18, -6.34, 22.79], [-6.18, -10.42, 22.79], [-8.24, -2.76, 23.98], [-8.24, -9.1, 23.98], [-6.18, -12.68, 25.17], [-6.18, -4.08, 25.17], [-8.16, -6.37, 26.24], [-8.17, -10.35, 26.37], [-5.81, -2.78, 27.47], [-6.09, -9.16, 27.77], [-0.47, -0.5, 28.7], [-3.24, -2.2, 30.52], [-6.22, -5.6, 29.49], [-6.06, -10.45, 30.4], [-8.87, -8.53, 30.07], [-2.09, -2.43, 6.99], [-8.25, -12.08, 7.03], [-8.27, -4.08, 7.34], [-10.32, -6.6, 8.17], [-10.31, -10.1, 8.41], [-4.11, -2.71, 9.73], [-4.13, -9.05, 9.74], [-10.3, -12.53, 10.71], [-2.05, -4.07, 10.91], [-4.12, -6.34, 12.09], [-4.12, -10.42, 12.09], [-2.06, -2.76, 13.28], [-10.3, -9.1, 13.28], [-8.24, -12.68, 14.47], [-8.24, -4.08, 14.47], [-2.06, -6.34, 15.66], [-10.3, -10.42, 15.66], [-4.12, -2.76, 16.85], [-4.12, -9.1, 16.85], [-10.3, -12.68, 18.04], [-2.06, -4.08, 18.04], [-4.12, -6.34, 19.23], [-4.12, -10.42, 19.23], [-2.06, -2.76, 20.42], [-10.3, -9.1, 20.42], [-8.24, -12.68, 21.61], [-8.24, -4.08, 21.61], [-2.06, -6.34, 22.79], [-10.3, -10.42, 22.79], [-4.12, -2.76, 23.98], [-4.12, -9.1, 23.98], [-10.3, -12.68, 25.17], [-2.06, -4.08, 25.17], [-4.13, -6.34, 26.32], [-4.05, -10.38, 26.47], [-3.05, -2.48, 27.29], [-10.21, -8.83, 27.35], [-8.53, -12.26, 28.96], [-8.1, -3.04, 30.57], [-1.97, -5.06, 29.2], [-11.04, -11.42, 30.54], [-3.72, -8.0, 30.07], [-8.34, -2.93, 43.41], [-6.82, -3.36, 41.28], [-8.34, -2.93, 39.05], [-6.82, -3.35, 36.85], [-8.3, -2.92, 34.64], [-6.69, -3.38, 32.54], [-9.71, -7.16, 43.41], [-8.2, -7.58, 41.28], [-9.71, -7.16, 39.05], [-8.2, -7.59, 36.83], [-9.72, -7.17, 34.58], [-8.19, -7.52, 32.5], [-2.29, -4.63, 43.41], [-9.02, -5.05, 41.28], [-2.3, -4.62, 39.05], [-9.02, -5.05, 36.84], [-2.26, -4.61, 34.58], [-8.94, -5.02, 32.43], [-11.08, -11.39, 43.41], [-9.57, -11.81, 41.28], [-11.08, -11.39, 39.05], [-9.58, -11.81, 36.84], [-11.1, -11.4, 34.6], [-9.58, -11.85, 32.5], [-3.67, -8.86, 43.41], [-10.39, -9.28, 41.28], [-3.67, -8.85, 39.05], [-10.4, -9.28, 36.83], [-3.7, -8.87, 34.53], [-10.49, -9.31, 32.32], [-4.49, -6.32, 43.41], [-2.98, -6.74, 41.28], [-4.49, -6.32, 39.05], [-2.98, -6.75, 36.83], [-4.48, -6.34, 34.58], [-2.91, -6.68, 32.4], [-5.31, -3.78, 43.41], [-3.8, -4.2, 41.28], [-5.32, -3.78, 39.05], [-3.79, -4.21, 36.84], [-5.24, -3.78, 34.68], [-3.74, -4.19, 32.42], [-0.92, -0.4, 43.41], [-7.65, -0.82, 41.28], [-0.92, -0.39, 39.05], [-7.65, -0.81, 36.84], [-0.92, -0.39, 34.55], [-7.62, -0.85, 32.34], [-5.86, -10.55, 43.41], [-4.35, -10.97, 41.28], [-5.87, -10.55, 39.05], [-4.37, -10.97, 36.83], [-5.91, -10.56, 34.6], [-4.47, -11.01, 32.35], [-6.69, -8.01, 43.41], [-5.18, -8.43, 41.28], [-6.69, -8.01, 39.05], [-5.18, -8.44, 36.83], [-6.71, -8.04, 34.61], [-5.26, -8.47, 32.35], [-7.51, -5.47, 43.41], [-6.0, -5.89, 41.28], [-7.51, -5.47, 39.05], [-5.99, -5.9, 36.85], [-7.49, -5.46, 34.64], [-5.92, -5.9, 32.56], [-3.12, -2.09, 43.41], [-1.61, -2.51, 41.28], [-3.12, -2.09, 39.05], [-1.6, -2.5, 36.84], [-3.11, -2.06, 34.62], [-1.57, -2.51, 32.38], [-8.06, -12.24, 43.41], [-6.55, -12.66, 41.28], [-8.06, -12.24, 39.05], [-6.55, -12.66, 36.83], [-8.03, -12.23, 34.61], [-6.6, -12.66, 32.29], [-8.88, -9.7, 43.41], [-7.37, -10.12, 41.28], [-8.89, -9.7, 39.05], [-7.38, -10.13, 36.84], [-8.93, -9.69, 34.62], [-7.52, -10.1, 32.37], [-6.14, -1.24, 43.41], [-4.63, -1.66, 41.28], [-6.14, -1.24, 39.05], [-4.62, -1.65, 36.85], [-6.17, -1.23, 34.65], [-4.66, -1.65, 32.49]], "relaxed_positions_A": [[-6.21, -2.43, 6.99], [-4.13, -12.08, 7.03], [-4.15, -4.08, 7.34], [-6.2, -6.6, 8.17], [-6.19, -10.1, 8.41], [-8.23, -2.71, 9.73], [-8.25, -9.05, 9.74], [-6.18, -12.53, 10.71], [-6.17, -4.07, 10.91], [-8.24, -6.34, 12.09], [-8.24, -10.42, 12.09], [-6.18, -2.76, 13.28], [-6.18, -9.1, 13.28], [-4.12, -12.68, 14.47], [-4.12, -4.08, 14.47], [-6.18, -6.34, 15.66], [-6.18, -10.42, 15.66], [-8.24, -2.76, 16.85], [-8.24, -9.1, 16.85], [-6.18, -12.68, 18.04], [-6.18, -4.08, 18.04], [-8.24, -6.34, 19.23], [-8.24, -10.42, 19.23], [-6.18, -2.76, 20.42], [-6.18, -9.1, 20.42], [-4.12, -12.68, 21.61], [-4.12, -4.08, 21.61], [-6.18, -6.34, 22.79], [-6.18, -10.42, 22.79], [-8.24, -2.76, 23.98], [-8.24, -9.1, 23.98], [-6.18, -12.68, 25.17], [-6.18, -4.08, 25.17], [-8.16, -6.35, 26.19], [-8.18, -10.39, 26.38], [-5.83, -2.77, 27.48], [-6.13, -9.11, 27.72], [-0.5, -0.46, 28.76], [-3.23, -2.21, 30.56], [-6.32, -5.67, 29.45], [-6.02, -10.39, 30.42], [-8.91, -8.56, 30.12], [-2.09, -2.43, 6.99], [-8.25, -12.08, 7.03], [-8.27, -4.08, 7.34], [-10.32, -6.6, 8.17], [-10.31, -10.1, 8.41], [-4.11, -2.71, 9.73], [-4.13, -9.05, 9.74], [-10.3, -12.53, 10.71], [-2.05, -4.07, 10.91], [-4.12, -6.34, 12.09], [-4.12, -10.42, 12.09], [-2.06, -2.76, 13.28], [-10.3, -9.1, 13.28], [-8.24, -12.68, 14.47], [-8.24, -4.08, 14.47], [-2.06, -6.34, 15.66], [-10.3, -10.42, 15.66], [-4.12, -2.76, 16.85], [-4.12, -9.1, 16.85], [-10.3, -12.68, 18.04], [-2.06, -4.08, 18.04], [-4.12, -6.34, 19.23], [-4.12, -10.42, 19.23], [-2.06, -2.76, 20.42], [-10.3, -9.1, 20.42], [-8.24, -12.68, 21.61], [-8.24, -4.08, 21.61], [-2.06, -6.34, 22.79], [-10.3, -10.42, 22.79], [-4.12, -2.76, 23.98], [-4.12, -9.1, 23.98], [-10.3, -12.68, 25.17], [-2.06, -4.08, 25.17], [-4.14, -6.34, 26.3], [-4.06, -10.37, 26.49], [-3.05, -2.48, 27.27], [-10.2, -8.83, 27.34], [-8.47, -12.28, 28.97], [-8.12, -3.07, 30.57], [-2.04, -5.07, 29.19], [-10.99, -11.36, 30.55], [-3.79, -8.06, 30.1], [-8.33, -2.96, 43.47], [-6.82, -3.38, 41.34], [-8.33, -2.96, 39.12], [-6.82, -3.39, 36.89], [-8.3, -2.96, 34.68], [-6.71, -3.4, 32.57], [-9.7, -7.19, 43.47], [-8.19, -7.61, 41.34], [-9.7, -7.19, 39.12], [-8.2, -7.61, 36.88], [-9.72, -7.18, 34.62], [-8.16, -7.51, 32.52], [-2.29, -4.65, 43.47], [-9.02, -5.07, 41.34], [-2.29, -4.65, 39.12], [-9.02, -5.08, 36.87], [-2.25, -4.62, 34.61], [-8.93, -5.05, 32.43], [-11.08, -11.42, 43.47], [-9.56, -11.84, 41.34], [-11.08, -11.42, 39.12], [-9.58, -11.83, 36.89], [-11.1, -11.43, 34.64], [-9.59, -11.87, 32.55], [-3.66, -8.88, 43.47], [-10.39, -9.3, 41.34], [-3.66, -8.88, 39.12], [-10.4, -9.3, 36.85], [-3.7, -8.91, 34.58], [-10.48, -9.33, 32.4], [-4.48, -6.34, 43.47], [-2.97, -6.76, 41.34], [-4.49, -6.34, 39.12], [-2.98, -6.77, 36.86], [-4.47, -6.35, 34.62], [-2.9, -6.69, 32.42], [-5.31, -3.8, 43.47], [-3.8, -4.23, 41.34], [-5.31, -3.8, 39.12], [-3.8, -4.23, 36.87], [-5.24, -3.81, 34.72], [-3.76, -4.21, 32.41], [-0.91, -0.42, 43.47], [-7.64, -0.84, 41.34], [-0.92, -0.42, 39.12], [-7.64, -0.84, 36.86], [-0.92, -0.42, 34.58], [-7.62, -0.88, 32.36], [-5.86, -10.57, 43.47], [-4.35, -10.99, 41.34], [-5.86, -10.57, 39.12], [-4.36, -11.0, 36.86], [-5.9, -10.58, 34.63], [-4.46, -11.07, 32.39], [-6.68, -8.03, 43.47], [-5.17, -8.46, 41.34], [-6.68, -8.03, 39.12], [-5.18, -8.45, 36.86], [-6.71, -8.05, 34.67], [-5.27, -8.49, 32.43], [-7.51, -5.5, 43.47], [-5.99, -5.92, 41.34], [-7.51, -5.49, 39.12], [-6.0, -5.93, 36.89], [-7.48, -5.49, 34.67], [-5.91, -5.91, 32.57], [-3.11, -2.11, 43.47], [-1.6, -2.53, 41.34], [-3.11, -2.11, 39.12], [-1.59, -2.53, 36.87], [-3.11, -2.1, 34.66], [-1.55, -2.51, 32.45], [-8.05, -12.26, 43.47], [-6.54, -12.69, 41.34], [-8.06, -12.26, 39.12], [-6.55, -12.68, 36.86], [-8.04, -12.25, 34.67], [-6.6, -12.69, 32.35], [-8.88, -9.73, 43.47], [-7.37, -10.15, 41.34], [-8.88, -9.72, 39.12], [-7.38, -10.14, 36.88], [-8.93, -9.72, 34.66], [-7.47, -10.13, 32.46], [-6.13, -1.27, 43.47], [-4.62, -1.69, 41.34], [-6.13, -1.26, 39.12], [-4.61, -1.68, 36.89], [-6.16, -1.26, 34.69], [-4.65, -1.67, 32.55]], "largest_force_eV_per_A": 0.061}, "notes_on_the_results": {"known_limit": "Against measurements of liquid metals on crystals with a gap, this method's works of separation did worse than predicting no change. They are those of ideal, clean faces, and can be many times the measured ones, above all on diamond, SiC and nitrides. ", "warnings": ["The slab of KSnAs carries a field, by which its levels are put 0.14 eV lower at the interface than in its middle. The values are less sure for that.", "Alone, the slab of KSnAs has states deep in its gap, as a face that isn't fully reconstructed does. Its bare levels, the dipole and the work may therefore be far from a real surface's, and so may the line-up where the crystals hardly bond.", "The joined cell has rearranged, moving an atom of As in KSnAs by 2.8 Å, and another search could end elsewhere.", "The crystals have begun to react or mix, and the values include that. These atoms have lost at least half of their shortest bonds to their own crystal, and are bonded to the other: 2 As of KSnAs (from Sn to Mo)."]}, "run_times": ["structure search with the learned potential PET-MAD and D3 (174 atoms): 235 s on 16 vCPUs (Intel Xeon).", "r²SCAN+rVV10 potentials and edges of a bulk crystal in our DFT code (6 atoms): 12 s on 16 vCPUs (Intel Xeon).", "HSE06 band edges of a bulk crystal in our DFT code (6 atoms): 14 s on 16 vCPUs (AMD EPYC).", "r²SCAN+rVV10 relaxation of a slab in our DFT code, 3 runs (84 to 174 atoms): 197 to 771 s each on 16 vCPUs (AMD EPYC, Intel Xeon).", "r²SCAN+rVV10 single point of a slab in our DFT code (174 atoms): 457 s on 60 vCPUs (Intel Xeon).", "r²SCAN+rVV10 single point of a slab in our DFT code, 2 runs (84 to 90 atoms): 189 to 259 s each on 16 vCPUs (AMD EPYC)."]}